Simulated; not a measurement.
{"formula": "Ga2GeO4F2", "space_group": "Pnma", "property": "band gap", "method": {"name": "HSE06, without phonons or spin–orbit coupling, but for the values that name the coupling", "program": "dft", "known_error": "In our tests on crystals other than halides to which it gave 4 to 6 eV, HSE06 missed 14 measured band gaps by 0.4 eV on average, nearly always too narrow, and 28 edges of absorption by as much, either way."}, "structure": {"cell": {"a": 9.227, "b": 8.778, "c": 4.855}, "sites": [["Ga", "8d", 0.1292, 0.0833, 0.0976], ["Ge", "4c", 0.4383, 0.25, 0.898], ["O", "4c", 0.0289, 0.25, 0.2835], ["O", "4c", 0.2493, 0.25, 0.9553], ["O", "8d", 0.0084, 0.5866, 0.2131], ["F", "8d", 0.25, 0.5611, 0.9136]], "relaxed_in": "r²SCAN", "starting_structure": "a guess, made by putting other elements into another crystal's structure, and relaxing or resizing it with learned potentials"}, "values": {"band_gap_eV": 5.08, "gap_type": "direct", "valence_top_at": "Γ", "conduction_bottom_at": "Γ", "least_direct_gap_eV": 5.08, "band_gap_with_spin_orbit_eV": 5.08}, "ground_state": {"method": "r²SCAN", "program": "dft", "energy_above_hull_meV_per_atom": 0, "band_gap_eV": 3.83, "magnetic_order": "none"}, "notes_on_the_results": {"notes": ["Spin–orbit coupling doesn't change the gap in r²SCAN on this structure, and so is taken not to change HSE06's."]}, "run_times": {"this_property": ["HSE06 single point with band energies (36 atoms, 16 k-points, bands at 4 k-points): 33 s on 16 vCPUs (AMD EPYC).", "r²SCAN+SOC single point with band energies (36 atoms, 24 k-points, with a search for the band edges over many further k-points): 25 s on 16 vCPUs (AMD EPYC).", "Together these used 15 vCPU-minutes.", "Of these, the runs added for a study of the band edges with spin–orbit coupling (methods run: r²SCAN+SOC) used 6.7 vCPU-minutes.", "A calculation may also rest on runs that weren't added for it."]}}